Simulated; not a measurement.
{"formula": "CaHfCl6", "space_group": "P-31c", "property": "effective masses", "method": {"name": "r²SCAN+rVV10 without spin–orbit coupling or phonons, as the bare bands' conductivity masses, averaged over each edge's carriers at 300 K", "program": "The DFT code and BoltzTraP2 26.3.1"}, "notes": ["A carrier's mass is the harmonic mean over directions.", "The distance to the next band is the least at one k-point, among the states within 0.1 eV of the edge.", "The remaining notes are on the crystal's structure and ground state.", "The gap of a halide in r²SCAN+rVV10 is typically 25 to 35% too narrow, by our tests."], "caution": "Some of these results are doubtful; see the notes after them.", "structure": {"cell": {"a": 6.687, "c": 11.598}, "sites": [["Ca", "2a", 0, 0, 0.25], ["Hf", "2c", "1/3", "2/3", 0.25], ["Cl", "12i", 0.0377, 0.3633, 0.1272]], "relaxed_in": "r²SCAN+rVV10", "starting_structure": "a guess, made by putting other elements into another crystal's structure, and relaxing or resizing it with learned potentials"}, "values": {"electron_mass_mₑ": 6.5, "electron_masses_by_direction_mₑ": {"in the ab plane": 4.6, "along c": 33}, "electron_density_of_states_mass_mₑ": 13, "effective_density_of_conduction_states_at_300_K_per_cm3": 1.1e+21, "conduction_bottom_at": "M", "distance_to_the_next_conduction_band_eV": 0.0, "hole_mass_mₑ": 2.0, "hole_masses_by_direction_mₑ": {"in the ab plane": 4.4, "along c": 0.93}, "hole_density_of_states_mass_mₑ": 2.8, "effective_density_of_valence_states_at_300_K_per_cm3": 1.2e+20, "valence_top_at": "Γ", "distance_to_the_next_valence_band_eV": 0.09}, "ground_state": {"method": "r²SCAN+rVV10", "program": "dft", "energy_above_hull_meV_per_atom": 0, "magnetic_order": "none"}, "notes_on_the_results": {"on_the_method": {"known_error": "We have no test on bands as narrow as its electrons', whose masses depend strongly on the functional, and whose real carriers often hop as small polarons, while in our tests the holes' masses of nine semiconductors were 13% off HSE06's."}}, "run_times": {"this_property": ["r²SCAN+rVV10 single point with band energies, 5 runs (16 atoms, 32 k-points): from 10 s (bands at 24 k-points) to 25 s (bands at 320 k-points) on 16 vCPUs, summing to 84 s.", "BoltzTraP2, band interpolation and Boltzmann transport (16 atoms, 16 bands, 211 irreducible k-points): 5 s on 4 vCPUs (Intel Xeon).", "Together these used 23 vCPU-minutes."]}}